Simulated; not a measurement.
{"formula": "AgBi4F13", "space_group": "I-4", "property": "infrared spectrum", "method": {"name": "r²SCAN, from the harmonic vibrations at Γ and the Born charges", "program": "dft", "known_error": "In our tests of r²SCAN on 200 measured infrared and Raman lines of 41 crystals, half of the frequencies were within 1.6% and nine in ten within 7%, soft ones worst, but no intensity was compared with a measurement."}, "notes": ["By symmetry, the optical modes are 12A, seen in Raman spectra alone; and 13B + 13E, seen in both Raman and infrared spectra.", "Only a few kinds of bond are examined in naming a mode's motion, so it may also stretch others.", "The lines are at their harmonic, transverse frequencies. Stability away from Γ wasn't calculated. Intensities are areas, averaged over directions and for a mole of the formula as it's written. A relative one has the largest as 100, and is null where symmetry forbids the line. Brackets give the direction of the field that is absorbed. Only the main shares of the kinetic energy are given.", "The values leave out spin–orbit coupling.", "The remaining notes are on the crystal's structure and ground state.", "r²SCAN puts Cu's and Ag's filled d levels too high, so such a compound's gap is typically 1 to 2 eV too narrow, and can close.", "With spin–orbit coupling a gap in r²SCAN is usually too narrow, so it needn't be nearer the real one than the gap without."], "structure": {"cell": {"a": 9.093, "c": 6.043}, "sites": [["Ag", "2a", 0, 0, 0], ["Bi", "8g", 0.0618, 0.2976, 0.5095], ["F", "2c", 0, 0.5, 0.25], ["F", "8g", 0.0665, 0.3588, 0.8935], ["F", "8g", 0.0834, 0.8588, 0.6871], ["F", "8g", 0.1204, 0.7704, 0.2765]], "relaxed_in": "r²SCAN", "starting_structure": "a guess, made by putting other elements into another crystal's structure, and relaxing or resizing it with learned potentials"}, "values": {"infrared_active_lines": 26, "strongest_line_cm-1": 93, "its_intensity_km_per_mol": 1252, "total_intensity_km_per_mol": 6550, "highest_polar_longitudinal_frequency_cm-1": 458, "lines": [{"frequency_cm-1": 48, "symmetry": "E (⊥ c)", "relative_intensity": 8, "raman_active": true, "kinetic_energy": "Ag 74%, Bi 18%"}, {"frequency_cm-1": 67, "symmetry": "A", "relative_intensity": null, "raman_active": true, "kinetic_energy": "Bi 93%"}, {"frequency_cm-1": 71, "symmetry": "B (∥ c)", "relative_intensity": 0, "raman_active": true, "kinetic_energy": "Bi 95%"}, {"frequency_cm-1": 79, "symmetry": "E (⊥ c)", "relative_intensity": 21, "raman_active": true, "kinetic_energy": "Bi 72%, F 17%"}, {"frequency_cm-1": 93, "symmetry": "E (⊥ c)", "relative_intensity": 100, "raman_active": true, "kinetic_energy": "Bi 60%, F 36%"}, {"frequency_cm-1": 98, "symmetry": "A", "relative_intensity": null, "raman_active": true, "kinetic_energy": "Bi 81%, F 19%"}, {"frequency_cm-1": 110, "symmetry": "B (∥ c)", "relative_intensity": 0, "raman_active": true, "kinetic_energy": "F 45%, Bi 41%"}, {"frequency_cm-1": 112, "symmetry": "B (∥ c)", "relative_intensity": 2, "raman_active": true, "kinetic_energy": "Ag 54%, Bi 28%, F 17%"}, {"frequency_cm-1": 131, "symmetry": "A", "relative_intensity": null, "raman_active": true, "kinetic_energy": "Bi 63%, F 37%"}, {"frequency_cm-1": 133, "symmetry": "E (⊥ c)", "relative_intensity": 45, "raman_active": true, "kinetic_energy": "F 78%, Bi 21%"}, {"frequency_cm-1": 137, "symmetry": "A", "relative_intensity": null, "raman_active": true, "kinetic_energy": "F 91%"}, {"frequency_cm-1": 147, "symmetry": "B (∥ c)", "relative_intensity": 59, "raman_active": true, "kinetic_energy": "F 70%, Bi 28%"}, {"frequency_cm-1": 153, "symmetry": "B (∥ c)", "relative_intensity": 45, "raman_active": true, "kinetic_energy": "F 81%"}, {"frequency_cm-1": 154, "symmetry": "E (⊥ c)", "relative_intensity": 69, "raman_active": true, "kinetic_energy": "F 74%, Bi 25%"}, {"frequency_cm-1": 171, "symmetry": "B (∥ c)", "relative_intensity": 43, "raman_active": true, "kinetic_energy": "F 83%"}, {"frequency_cm-1": 172, "symmetry": "E (⊥ c)", "relative_intensity": 29, "raman_active": true, "kinetic_energy": "F 85%"}, {"frequency_cm-1": 178, "symmetry": "A", "relative_intensity": null, "raman_active": true, "kinetic_energy": "F 79%, Bi 21%"}, {"frequency_cm-1": 206, "symmetry": "B (∥ c)", "relative_intensity": 4, "raman_active": true, "kinetic_energy": "F 99%", "motion": "stretches Bi–F"}, {"frequency_cm-1": 211, "symmetry": "A", "relative_intensity": null, "raman_active": true, "kinetic_energy": "F 85%, Bi 15%", "motion": "stretches Bi–F"}, {"frequency_cm-1": 211, "symmetry": "E (⊥ c)", "relative_intensity": 35, "raman_active": true, "kinetic_energy": "F 92%"}, {"frequency_cm-1": 228, "symmetry": "E (⊥ c)", "relative_intensity": 14, "raman_active": true, "kinetic_energy": "F 97%", "motion": "stretches Bi–F"}, {"frequency_cm-1": 230, "symmetry": "B (∥ c)", "relative_intensity": 0, "raman_active": true, "kinetic_energy": "F 95%"}, {"frequency_cm-1": 240, "symmetry": "A", "relative_intensity": null, "raman_active": true, "kinetic_energy": "F 89%"}, {"frequency_cm-1": 247, "symmetry": "E (⊥ c)", "relative_intensity": 1, "raman_active": true, "kinetic_energy": "F 95%"}, {"frequency_cm-1": 267, "symmetry": "A", "relative_intensity": null, "raman_active": true, "kinetic_energy": "F 100%", "motion": "stretches Bi–F"}, {"frequency_cm-1": 273, "symmetry": "B (∥ c)", "relative_intensity": 0, "raman_active": true, "kinetic_energy": "F 96%", "motion": "stretches Bi–F"}, {"frequency_cm-1": 281, "symmetry": "A", "relative_intensity": null, "raman_active": true, "kinetic_energy": "F 99%", "motion": "stretches Bi–F"}, {"frequency_cm-1": 285, "symmetry": "E (⊥ c)", "relative_intensity": 2, "raman_active": true, "kinetic_energy": "F 98%", "motion": "stretches Bi–F"}, {"frequency_cm-1": 312, "symmetry": "B (∥ c)", "relative_intensity": 9, "raman_active": true, "kinetic_energy": "F 99%", "motion": "stretches Bi–F"}, {"frequency_cm-1": 312, "symmetry": "B (∥ c)", "relative_intensity": 4, "raman_active": true, "kinetic_energy": "F 96%", "motion": "stretches Bi–F"}, {"frequency_cm-1": 325, "symmetry": "A", "relative_intensity": null, "raman_active": true, "kinetic_energy": "F 100%", "motion": "stretches Bi–F"}, {"frequency_cm-1": 331, "symmetry": "E (⊥ c)", "relative_intensity": 0, "raman_active": true, "kinetic_energy": "F 99%", "motion": "stretches Bi–F"}, {"frequency_cm-1": 340, "symmetry": "A", "relative_intensity": null, "raman_active": true, "kinetic_energy": "F 100%", "motion": "stretches Bi–F"}, {"frequency_cm-1": 344, "symmetry": "E (⊥ c)", "relative_intensity": 16, "raman_active": true, "kinetic_energy": "F 100%", "motion": "stretches Bi–F"}, {"frequency_cm-1": 363, "symmetry": "B (∥ c)", "relative_intensity": 2, "raman_active": true, "kinetic_energy": "F 98%"}, {"frequency_cm-1": 378, "symmetry": "A", "relative_intensity": null, "raman_active": true, "kinetic_energy": "F 96%"}, {"frequency_cm-1": 418, "symmetry": "E (⊥ c)", "relative_intensity": 12, "raman_active": true, "kinetic_energy": "F 99%", "motion": "stretches Bi–F"}, {"frequency_cm-1": 456, "symmetry": "B (∥ c)", "relative_intensity": 0, "raman_active": true, "kinetic_energy": "F 97%", "motion": "stretches Bi–F"}]}, "ground_state": {"method": "r²SCAN", "program": "dft", "energy_above_hull_meV_per_atom": 0, "magnetic_order": "none"}, "notes_on_the_results": {"notes": ["The Born charges, as means over directions and each element's atoms, are 1.46 for Ag, 4.57 for Bi and −1.52 for F. A line's dipole needn't follow from the mean Born charges, since their principal values run from 1.26 to 1.87 for Ag and from −2.36 to −0.68 for F."]}, "run_times": {"this_property": ["r²SCAN DFPT Γ-point phonons, permittivity and Born charges with their ground state (18 atoms, 45 k-points, further k-points of its own for the field's response): 49 s on 16 vCPUs (AMD EPYC)."]}}